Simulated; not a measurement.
{"title": "Diffusion of Li through ZrN, as an interstitial", "series": ["Guests in ZrN, between the sites", "Li in conducting nitrides, between the sites"], "method": "Plane-wave PAW DFT in our DFT code, in a neutral periodic cell of the ideal crystal, of fixed size, at 0 K, with no zero-point energy or spin–orbit coupling. The learned potential PET-OMat-S 1.0 proposed starting structures, and gives none of the values. r²SCAN relaxed them with quicker settings: a 2×2×2 k-mesh, a smearing of 0.2 eV, coarser grids, larger cores for a host's late metals, and plane waves that fade out around 390 eV. r²SCAN's energies are single points at those structures, on a 6×6×6 mesh (interpolated from a coarser one) with that cutoff at 510 eV and a search for lower electronic and magnetic states, and are extrapolated from a smearing of 0.1 eV to none. PBEsol, RPBE and optB86b-vdW gave single points on the coarse mesh, with spin only where r²SCAN has moments and with those structures stretched to each one's own lattice, and take r²SCAN's correction for the mesh.", "search": "The potential found 6 forms and tried 14 paths between them. r²SCAN then made 8 relaxations, screened the saddles that could matter by single points, and made 1 climbing-image elastic band, from bent starts. No saddle's vibrations were calculated. The search lets the guest push out a host atom that stays near, but adds no other defect to the ideal crystal. This is diffusion through the perfect lattice, while in a real film grain boundaries are often much faster.", "definitions": "The migration barrier is the highest saddle of the lowest path found on which the guest can travel without end, over the defect's lowest form. The highest saddle over the guest's own element is the solution energy plus the barrier. The guest comes from body-centred cubic Li. A relaxation volume is by how much the defect would swell a free crystal, and directions are on the conventional cell's three axes.", "known_errors": "Interstitials' barriers in compounds haven't been checked against measurements. In tests, a final mesh 1.6 times as dense moved 9 barriers by 0.01 eV on average (0.4% of their size, and 0.03 eV at most), and 21 vacancies' formation energies by 0.03 eV on average (1.4% of their size, and 0.13 eV at most). Cells of twice the size moved 14 barriers by 0.09 eV on average (3.0% of their size, and 0.39 eV at most), and 12 vacancies' formation energies by 0.07 eV on average (2.3% of their size, and 0.29 eV at most). VASP in our DFT code's place moved 7 barriers by 0.01 eV on average (0.3% of their size, and 0.02 eV at most), and 4 vacancies' formation energies by 0.01 eV on average (0.3% of their size, and 0.02 eV at most). The search can miss a lower path or form. Of 53 routes that a test searched again, twice as hard and with other potentials, 4 ended with a saddle or a resting form over 0.1 eV lower, and 2 with one that much higher, by up to 23% of the barrier. ", "host": {"name": "ZrN", "structure": "rock salt", "space_group": "Fm-3m (225)", "r²SCAN lattice constants, Å": [4.586, 4.586, 4.586], "r²SCAN bulk modulus, GPa": 262, "supercell": "128 sites, at least 12.97 Å from their images", "formation energy, eV per atom": {"r²SCAN": -1.94, "PBEsol": -1.94, "RPBE": -1.54, "optB86b-vdW": -1.95}, "r²SCAN mean Bader charges, e": {"Zr": 1.98, "N": -1.98}, "r²SCAN chemical potentials, in eV from the pure elements'": {"Zr-rich (where N vacancies cost nothing)": {"Zr": -0.4, "N": -3.48}, "N-rich (where Zr vacancies cost nothing)": {"Zr": -2.62, "N": -1.26}}}, "values": {"migration barrier, eV": {"r²SCAN": 1.42, "PBEsol": 1.48, "RPBE": 1.35, "optB86b-vdW": 1.46}, "solution energy, eV": {"r²SCAN": 4.1, "PBEsol": 4.04, "RPBE": 4.06, "optB86b-vdW": 4.0}, "highest saddle over the guest's own element, eV": {"r²SCAN": 5.52, "PBEsol": 5.52, "RPBE": 5.41, "optB86b-vdW": 5.46}, "directions": "That barrier is for travel in all three dimensions.", "agreement": "r²SCAN, PBEsol, RPBE and optB86b-vdW put the migration barrier from 1.35 to 1.48 eV, a spread of 9% of r²SCAN's value."}, "rates": {"about": "Each is log₁₀ of a rate in s⁻¹, as ν exp(−E/kT) with that functional's energy. ν is 14 THz, the frequency in a sine-shaped well of the limiting hop's r²SCAN height, length and mass. That leaves out the entropy and the number of equivalent hops, which can add two or more decades, and an error of 0.1 eV is 0.75 decades at 400 °C.", "one interstitial's passages over the highest saddle": {"100 °C": {"r²SCAN": -6.1, "PBEsol": -6.9, "RPBE": -5.1, "optB86b-vdW": -6.5}, "400 °C": {"r²SCAN": 2.5, "PBEsol": 2.1, "RPBE": 3.0, "optB86b-vdW": 2.2}, "800 °C": {"r²SCAN": 6.5, "PBEsol": 6.2, "RPBE": 6.8, "optB86b-vdW": 6.3}}}, "the lowest form, in r²SCAN": {"form": "The guest lies off the sites, 1.98 Å from the nearest.", "guest's nearest atoms' distances, Å": {"N": [1.92, 1.92, 1.92, 1.92], "Zr": [2.23, 2.23, 2.23, 2.23]}, "guest's Bader charge, e": 0.79, "guest's Bader volume, Å³": 2.1, "guest's moment, μB": 0.0, "relaxation volume, Å³": 7.5, "atoms around the guest (x y z from it, Å)": "N 1.11 1.11 -1.11; N -1.11 1.11 1.11; N 1.11 -1.11 1.11; N -1.11 -1.11 -1.11; Zr 1.28 -1.29 -1.29; Zr -1.29 1.28 -1.29; Zr -1.29 -1.29 1.28; Zr 1.29 1.29 1.29"}, "the highest saddle, in r²SCAN": {"on a hop in which": "the guest moves 2.29 Å", "guest's nearest atoms' distances, Å": {"N": [1.73, 1.73], "Zr": [2.05, 2.05]}, "guest's Bader charge, e": 0.78, "guest's Bader volume, Å³": 2.2, "guest's moment, μB": 0.0, "relaxation volume, Å³": 10.2, "atoms around the guest (x y z from it, Å)": "N 1.22 -1.22 0.00; N -1.22 1.22 0.00; Zr 1.45 1.45 0.00; Zr -1.45 -1.45 0.00; N 1.16 1.16 2.26; N -1.16 -1.16 -2.26; N 1.16 1.16 -2.26; N -1.16 -1.16 2.26; Zr 1.15 -1.16 -2.28; Zr 1.16 -1.16 2.28; Zr -1.16 1.16 2.28; Zr -1.16 1.16 -2.28"}, "path": {"about": "Energies here are r²SCAN's with the quicker settings, over form A, which is the lowest with the final ones. These hops can be repeated without end, and each round advances the guest by 2.29 Å along [0 1 0] on average.", "forms": {"A": {"energy, eV": 0.0, "form": "The guest lies off the sites, 1.98 Å from the nearest."}}, "hops": [{"from": "A", "to": "A", "in which": "the guest moves 2.29 Å", "top, eV": 1.4}]}, "run_times": ["r²SCAN relaxation of the perfect supercell, in our DFT code (128 atoms): 57 s on 16 vCPUs (AMD EPYC).", "r²SCAN single points at the full cutoff, on the fine mesh with a search for lower electronic states, and on the coarse mesh, in our DFT code, 3 runs (128 to 129 atoms): 1,031 to 1,172 s each on 16 vCPUs (Intel Xeon).", "single points in PBEsol, RPBE, optB86b-vdW, in our DFT code, 2 runs (128 to 129 atoms): 121 to 906 s each on 8 vCPUs (AMD EPYC, Intel Xeon).", "relaxations of a reference crystal or molecule in each functional, in our DFT code, 8 runs (2 atoms): 4 to 15 s each on 8 vCPUs (AMD EPYC).", "a search for forms and paths with the learned potential PET-OMat-S 1.0, which only proposes structures (129 atoms): 200 s on 8 vCPUs (Intel Xeon).", "a stretch of the search for the lowest path, which is many r²SCAN relaxations and elastic bands, in our DFT code (129 atoms): 895 s on 16 vCPUs (Intel Xeon)."]}